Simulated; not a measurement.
{"formula": "Fr3LiIrO4", "space_group": "C2/c", "property": "magnetic ground state among collinear orders", "method": {"name": "r²SCAN", "program": "dft", "known_error": "On insulators without a U in our tests, it told rightly whether a magnet has a net moment or is an antiferromagnet in 124 of 135, missed measured ordered moments by 0.4 μB on average, and gave an order to 9 of 22 that really have none."}, "notes": ["The moments are spins alone, and a site's is that within a sphere whose radius is about 0.4 of its atom's shortest bond. That holds only a third to three quarters of a 4d or 5d ion's spin.", "A label such as O1 counts that element's sites, in the structure's order.", "The values with spin–orbit coupling rest on a further run, with no atom moved and the spins started along c. All the others leave it out.", "Nearly all the compounds of Fr from which the hull is built are copies of like elements' compounds, so a missing competing phase is likelier than usual.", "With spin–orbit coupling a gap in r²SCAN is usually too narrow, so it needn't be nearer the real one than the gap without.", "The magnetic orders were compared without spin–orbit coupling, which is strong on Ir, and can change which is lowest."], "caution": "Some of these results are doubtful; see the notes after them.", "structure": {"cell": {"a": 11.338, "b": 10.931, "c": 6.597, "beta": 106.28}, "sites": [["Fr", "4e", 0, 0.0929, 0.25], ["Fr", "8f", 0.1562, 0.4108, 0.473], ["Li", "4e", 0, 0.7671, 0.25], ["Ir", "4c", 0.25, 0.25, 0], ["O", "8f", 0.096, 0.3174, 0.0115], ["O", "8f", 0.1585, 0.1481, 0.7724]], "relaxed_in": "r²SCAN", "starting_structure": "a guess, made by putting other elements into another crystal's structure, with its cell estimated from like compounds, by learned potentials and a fit to DFT's volumes"}, "values": {"magnetic_order": "antiferromagnetic", "kind_of_order_is_decided_in_this_method": true, "net_moment_μB_per_formula_unit": 0.0, "site_moments_μB": {"Ir": [1.18, -1.18], "O1": [0.27, -0.27], "O2": [0.28, -0.28]}, "with_spin_orbit": {"sizes_of_spin_moments_μB": {"Ir": 1.13, "O": 0.26}}, "without_it_on_the_same_k_points": {"sizes_of_spin_moments_μB": {"Ir": 1.18, "O": 0.27}}, "list_of_orders": [{"order": "the ground state's order (spins opposed in all of the Ir–Ir pairs at 5.70 Å, all at 6.38 Å and none at 6.60 Å)", "energy_meV_per_magnetic_atom": -4.4}, {"order": "spins opposed in all of the Ir–Ir pairs at 5.70 Å, half at 6.38 Å and all at 6.60 Å", "energy_meV_per_magnetic_atom": -3.5}, {"order": "spins opposed in all of the Ir–Ir pairs at 5.70 Å, none at 6.38 Å and none at 6.60 Å", "energy_meV_per_magnetic_atom": -3.5}, {"order": "spins opposed in half of the Ir–Ir pairs at 5.70 Å, half at 6.38 Å and none at 6.60 Å", "energy_meV_per_magnetic_atom": -2.4}, {"order": "parallel spins", "energy_meV_per_magnetic_atom": 0}]}, "ground_state": {"method": "r²SCAN", "program": "dft", "energy_above_hull_meV_per_atom": 0}, "notes_on_the_results": {"notes": ["By their coarse meshes of k-points, the list's energies can be several meV off.", "Spins are opposed in all of the Ir–Ir pairs at 5.70 Å and in all at 6.38 Å. The spins form alternating (110) layers, 3.9 Å apart.", "This is the lowest state found from nine collinear starts. The list's distances and energies, per Ir, are from rougher runs with fewer k-points, on the structure relaxed from parallel spins. With the full k-points, and relaxed only where that promised a gain, this state lies 4.4 meV per Ir below parallel spins. Relaxing this order promised next to no gain, so its structure is the one to which the parallel start relaxed. The list leaves out further states, from −2.2 up.", "Without a U, the gap in r²SCAN of a compound with moments on an open d shell can be several times too narrow."]}}